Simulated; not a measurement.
{"material": "Fm-3m LaSe(100) on Pnma Ca₂Sn(100)", "family": "metals on semiconductors and insulators", "design": {"substrate": "Ca2Sn", "film": "LaSe", "fit": 1}, "method": "One abrupt interface between two stoichiometric slabs in vacuum, at 0 K, with the film strained to the substrate. Indices are on the axes of each space group's standard setting. Each crystal was relaxed beforehand in r²SCAN+rVV10 in VASP. The learned potential PET-MAD ranked its faces and endings, and with D3 chose the arrangement, and but for magnetic metals and some other magnets set the film's thinning and inner displacements and each slab's far face, which DFT holds as they are. r²SCAN+rVV10 in our DFT code (PAW, 480 eV, dipole correction) relaxed up to 6 Å on each side of the interface, and the same atoms of each slab alone, for up to three pairs of endings. The values are those of the pair with the highest work of separation less the cost of its two cuts, which is the potential's less what the bare slabs gain in DFT. Band edges are those of the unstrained bulk crystals in HSE06, plus any spin–orbit shift from r²SCAN in VASP, lined up by the atoms' potentials in each slab's middle, and followed to the interface along any field there.", "check_against_measurements": {"summary": "The barriers were compared with published measurements on 249 pairs, whatever face was measured and with a pair's two barriers related by its measured gap, and were 0.45 eV off for electrons and 0.53 for holes (root mean square), with the largest misses on wide gaps. Their differences between two substrates under one metal beat predicting none, though for electrons only narrowly without the gaps of over 5 eV, but those between two metals on one substrate didn't: they were 0.44 eV off against 0.38, though 70% of those measured at 0.2 eV or more had the right sign. The works were compared with those of 62 pairs, mostly from liquid drops on ceramics or glass and then raised by 28% (the median by which the solid metals' calculated surface energies exceed their liquids' measured surface tensions), and were 0.76 J/m² too high on average, most of all on nitrides, SiC and diamond, and their differences were worse than predicting none (1.04 against 0.54 J/m²). The dipole is unchecked. Where two metals' barriers were calculated to differ by 0.65 eV or more, the measured difference was typically a third of that, so a ranking of metals is the calculation's, and may not hold in real contacts. The 25 electron barriers that were calculated at 0.6 eV or less, with 1.5 eV or more for holes, were 0.5 eV too low on average. About a fifth of the library was added after this comparison: most of its magnets, ordered alloys and semimetals, every crystal of over 24 atoms, and those with Pr, Nd or a noble gas. Eleven electron barriers with those metals, seven of them Cr's, were then 0.77 eV off, or 0.43 without Cr on BN, which was 2.2 eV too low. Three more were stopped unfinished.", "properties": {"electron barrier": {"bar": "missed, with an error in a change of substrate of 0.63 eV, against a bar of 0.40 and 1.31 for predicting no change", "least_change_taken_as_resolved": "0.65 eV"}, "hole barrier": {"bar": "missed, with an error in a change of substrate of 0.80 eV, against a bar of 0.40 and 1.71 for predicting no change", "least_change_taken_as_resolved": "0.8 eV"}}, "failed": {"a barrier's change between two metals on one substrate": "an error of 0.44 eV, against a bar of 0.40 and 0.38 for predicting no change", "work of separation": "an error in a change of 1.04 J/m², against a bar of 0.45 and 0.54 for predicting no change"}}, "known_limit": "Against measurements of liquid metals on crystals with a gap, this method's works of separation did worse than predicting no change. They are those of ideal, clean faces, and can be many times the measured ones, above all on diamond, SiC and nitrides.", "warnings": ["Nothing tests how far the two crystals would react in time, or whether this interface could be grown. Other faces, endings or oxygen contents can give very different values."], "substrate": {"formula": "Ca2Sn", "space_group": "Pnma", "lattice_lengths_A": [7.907, 5.04, 9.531], "face": "(100)", "cells_in_the_ending": 1, "outer_planes_before_relaxing": "Ca, Ca at 1.1 Å, Sn₂ at 1.8 Å, Ca at 2.5 Å", "on_the_relaxed_bare_face": "each element's outermost atom lies at a depth of 0.0 Å for Ca and 1.1 Å for Sn", "hse06_gap_eV": 0.38, "r2scan_rvv10_gap_without_spin_orbit_coupling_eV": 0.31, "spin_orbit_coupling_included": true, "bare_ionisation_energy_eV": 2.44, "bare_electron_affinity_eV": 2.06}, "film": {"formula": "LaSe", "space_group": "Fm-3m", "lattice_lengths_A": [6.083, 6.083, 6.083], "face": "(100)", "cells_in_the_ending": 1, "outer_planes_before_relaxing": "LaSe, LaSe at 3.0 Å", "on_the_relaxed_bare_face": "each element's outermost atom lies at a depth of 0.0 Å for Se and 0.3 Å for La", "note": "The lattice lengths are the unstrained crystal's, and the bare levels the strained film's.", "bare_work_function_eV": 2.26}, "fit": "5 cells of LaSe(100) on 2 of Ca₂Sn(100), with [031] along [001], in 96.1 Å² and 112 atoms; the film is strained by +4.8% and −0.9% in the plane and −0.4% along its normal", "values": {"electron_barrier_eV": 0.17, "hole_barrier_eV": 0.2, "work_of_separation_J_per_m2": 0.82, "shortest_distance_across_A": 2.79, "interface_dipole_eV": 0.03}, "standard_errors": {}, "definitions": {"electron_barrier_eV": "The substrate's conduction edge less the Fermi level.", "hole_barrier_eV": "The Fermi level less the substrate's valence edge.", "work_of_separation_J_per_m2": "The energy to part the interface into two relaxed slabs, with the film still strained.", "shortest_distance_across_A": "The shortest distance between an atom of the substrate and one of the film.", "interface_dipole_eV": "How far joining raises the film's levels against the substrate's, from where a common vacuum level puts them."}, "search": ["the learned potential PET-MAD, with D3's dispersion, relaxed 32 placings, and has a work of separation of 0.85 J/m² for this one", "Ca₂Sn ends, before relaxing and in one cell of its face, in Ca, Ca at 1.1 Å, Sn₂ at 1.8 Å, Ca at 2.5 Å", "LaSe ends, before relaxing and in one cell of its face, in LaSe, LaSe at 3.0 Å"], "other_endings": [], "bonding": "shortest distance across 2.79 Å (Se–Ca, the film's atom first); contacts within 1.17 times their covalent radii and 0.7 Å of both atoms' shortest: Se–Ca 4.2 per nm² at 2.79–2.98 Å, La–Ca 2.1 per nm² at 3.36–3.62 Å, La–Sn 3.1 per nm² at 3.67–3.77 Å", "structure": {"cell_A": [[0.0, 9.531, 0.0], [-10.081, 0.0, 0.0], [0.0, 0.0, 48.0]], "symbols": "Ca Ca Sn Sn Ca Ca Ca Ca Sn Sn Ca Ca Ca Ca Sn Sn Ca Ca Ca Ca Sn Sn Ca Ca Ca Ca Sn Sn Ca Ca Ca Ca Sn Sn Ca Ca Ca Ca Sn Sn Ca Ca Ca Ca Sn Sn Ca Ca Ca Ca Sn Sn Ca Ca Ca Ca Sn Sn Ca Ca Ca Ca Sn Sn Ca Ca Ca Ca Sn Sn Ca Ca La Se La Se La Se La Se La Se La Se La Se La Se La Se La Se La Se La Se La Se La Se La Se La Se La Se La Se La Se La Se", "substrate_atoms": 72, "positions_from_the_learned_potential_A": [[-3.78, 7.79, 6.95], [-3.78, 4.0, 7.44], [-1.26, 5.95, 8.09], [-3.78, 1.11, 8.5], [-1.26, 9.01, 9.19], [-1.25, 3.03, 10.08], [-3.78, 6.54, 10.54], [-3.78, 0.69, 11.64], [-1.26, 8.49, 12.34], [-3.78, 3.72, 12.35], [-1.26, 5.44, 13.08], [-1.26, 1.75, 14.15], [-3.78, 7.78, 14.5], [-3.78, 4.09, 15.57], [-1.26, 5.81, 16.3], [-3.78, 1.04, 16.31], [-1.26, 8.85, 17.04], [-1.26, 3.01, 18.1], [-3.78, 6.52, 18.46], [-3.78, 0.68, 19.52], [-1.26, 8.49, 20.25], [-3.78, 3.72, 20.26], [-1.26, 5.44, 20.99], [-1.26, 1.75, 22.05], [-3.78, 7.78, 22.41], [-3.78, 4.09, 23.47], [-1.26, 5.81, 24.21], [-3.78, 1.04, 24.21], [-1.29, 8.83, 24.99], [-1.28, 3.02, 25.9], [-3.83, 6.46, 26.58], [-3.68, 0.59, 27.44], [-1.17, 8.28, 28.21], [-3.82, 3.68, 28.43], [-1.28, 5.31, 28.95], [-0.96, 1.72, 29.38], [-8.82, 7.79, 6.95], [-8.82, 4.0, 7.44], [-6.3, 5.95, 8.09], [-8.82, 1.11, 8.5], [-6.3, 9.01, 9.19], [-6.3, 3.03, 10.08], [-8.82, 6.54, 10.54], [-8.82, 0.69, 11.64], [-6.3, 8.49, 12.34], [-8.82, 3.72, 12.35], [-6.3, 5.44, 13.08], [-6.3, 1.75, 14.15], [-8.82, 7.78, 14.5], [-8.82, 4.09, 15.57], [-6.3, 5.81, 16.3], [-8.82, 1.04, 16.31], [-6.3, 8.85, 17.04], [-6.3, 3.01, 18.1], [-8.82, 6.52, 18.46], [-8.82, 0.68, 19.52], [-6.3, 8.49, 20.25], [-8.82, 3.72, 20.26], [-6.3, 5.44, 20.99], [-6.3, 1.75, 22.05], [-8.82, 7.78, 22.41], [-8.82, 4.09, 23.47], [-6.3, 5.81, 24.21], [-8.82, 1.04, 24.21], [-6.27, 8.84, 25.02], [-6.26, 3.01, 25.92], [-8.92, 6.48, 26.3], [-8.79, 0.48, 27.29], [-6.23, 8.64, 28.25], [-8.84, 3.61, 28.17], [-6.79, 5.78, 29.04], [-6.29, 2.13, 29.26], [-5.78, 2.76, 40.76], [-8.8, 3.71, 41.05], [-8.8, 3.71, 37.92], [-5.78, 2.76, 37.88], [-5.77, 2.75, 34.93], [-8.81, 3.72, 34.88], [-8.82, 3.73, 31.89], [-5.94, 2.72, 31.97], [-1.74, 4.67, 40.76], [-4.77, 5.62, 41.05], [-4.77, 5.62, 37.92], [-1.75, 4.67, 37.88], [-1.76, 4.68, 34.89], [-4.76, 5.61, 34.88], [-4.58, 5.55, 31.92], [-1.64, 4.72, 31.82], [-3.76, 8.48, 40.76], [-6.78, 9.43, 41.05], [-6.78, 9.43, 37.92], [-3.76, 8.48, 37.88], [-3.77, 8.48, 34.92], [-6.8, 9.42, 34.84], [-6.68, 9.23, 31.79], [-3.74, 8.48, 31.88], [-9.81, 0.85, 40.76], [-2.75, 1.81, 41.05], [-2.75, 1.8, 37.92], [-9.81, 0.85, 37.88], [-9.83, 0.86, 34.92], [-2.76, 1.81, 34.93], [-3.04, 1.91, 32.02], [-9.86, 0.93, 31.89], [-7.79, 6.57, 40.76], [-0.73, 7.53, 41.05], [-0.73, 7.52, 37.92], [-7.79, 6.57, 37.88], [-7.75, 6.56, 34.88], [-0.72, 7.53, 34.8], [-0.8, 7.7, 31.71], [-7.73, 6.48, 31.78]], "relaxed_positions_A": [[-3.78, 7.79, 6.95], [-3.78, 4.0, 7.44], [-1.26, 5.95, 8.09], [-3.78, 1.11, 8.5], [-1.26, 9.01, 9.19], [-1.25, 3.03, 10.08], [-3.78, 6.54, 10.54], [-3.78, 0.69, 11.64], [-1.26, 8.49, 12.34], [-3.78, 3.72, 12.35], [-1.26, 5.44, 13.08], [-1.26, 1.75, 14.15], [-3.78, 7.78, 14.5], [-3.78, 4.09, 15.57], [-1.26, 5.81, 16.3], [-3.78, 1.04, 16.31], [-1.26, 8.85, 17.04], [-1.26, 3.01, 18.1], [-3.78, 6.52, 18.46], [-3.78, 0.68, 19.52], [-1.26, 8.49, 20.25], [-3.78, 3.72, 20.26], [-1.26, 5.44, 20.99], [-1.26, 1.75, 22.05], [-3.78, 7.78, 22.41], [-3.78, 4.09, 23.47], [-1.26, 5.81, 24.21], [-3.78, 1.04, 24.21], [-1.29, 8.83, 24.99], [-1.28, 3.03, 25.92], [-3.82, 6.48, 26.58], [-3.68, 0.6, 27.49], [-1.19, 8.33, 28.2], [-3.8, 3.69, 28.34], [-1.29, 5.34, 28.99], [-0.94, 1.78, 29.43], [-8.82, 7.79, 6.95], [-8.82, 4.0, 7.44], [-6.3, 5.95, 8.09], [-8.82, 1.11, 8.5], [-6.3, 9.01, 9.19], [-6.3, 3.03, 10.08], [-8.82, 6.54, 10.54], [-8.82, 0.69, 11.64], [-6.3, 8.49, 12.34], [-8.82, 3.72, 12.35], [-6.3, 5.44, 13.08], [-6.3, 1.75, 14.15], [-8.82, 7.78, 14.5], [-8.82, 4.09, 15.57], [-6.3, 5.81, 16.3], [-8.82, 1.04, 16.31], [-6.3, 8.85, 17.04], [-6.3, 3.01, 18.1], [-8.82, 6.52, 18.46], [-8.82, 0.68, 19.52], [-6.3, 8.49, 20.25], [-8.82, 3.72, 20.26], [-6.3, 5.44, 20.99], [-6.3, 1.75, 22.05], [-8.82, 7.78, 22.41], [-8.82, 4.09, 23.47], [-6.3, 5.81, 24.21], [-8.82, 1.04, 24.21], [-6.27, 8.84, 25.03], [-6.27, 3.0, 25.92], [-8.93, 6.46, 26.32], [-8.78, 0.5, 27.33], [-6.23, 8.66, 28.25], [-8.85, 3.64, 28.15], [-6.8, 5.81, 29.07], [-6.27, 2.19, 29.3], [-5.78, 2.75, 40.84], [-8.8, 3.71, 41.12], [-8.8, 3.7, 38.0], [-5.78, 2.75, 37.96], [-5.76, 2.73, 34.97], [-8.81, 3.71, 34.95], [-8.79, 3.74, 31.93], [-5.9, 2.7, 32.01], [-1.75, 4.66, 40.84], [-4.77, 5.61, 41.12], [-4.77, 5.61, 38.0], [-1.75, 4.66, 37.96], [-1.76, 4.68, 34.91], [-4.77, 5.61, 34.95], [-4.62, 5.53, 31.94], [-1.65, 4.7, 31.84], [-3.76, 8.47, 40.84], [-6.79, 9.42, 41.12], [-6.79, 9.42, 38.0], [-3.77, 8.47, 37.96], [-3.77, 8.47, 34.95], [-6.8, 9.42, 34.92], [-6.66, 9.24, 31.85], [-3.74, 8.46, 31.92], [-9.81, 0.85, 40.84], [-2.75, 1.8, 41.12], [-2.75, 1.8, 38.0], [-9.81, 0.85, 37.96], [-9.84, 0.86, 34.96], [-2.74, 1.8, 35.01], [-3.0, 1.88, 32.08], [-9.84, 0.92, 31.91], [-7.8, 6.56, 40.84], [-0.74, 7.52, 41.12], [-0.74, 7.51, 38.0], [-7.8, 6.56, 37.96], [-7.75, 6.55, 34.9], [-0.72, 7.52, 34.89], [-0.81, 7.68, 31.8], [-7.75, 6.5, 31.81]], "largest_force_eV_per_A": 0.018}, "run_times": ["structure search with the learned potential PET-MAD and D3 (112 atoms): 167 s on 16 vCPUs (AMD EPYC).", "r²SCAN+rVV10 potentials and edges of a bulk crystal in our DFT code (12 atoms): 7 s on 16 vCPUs (AMD EPYC).", "HSE06 band edges of a bulk crystal in our DFT code (12 atoms): 13 s on 16 vCPUs (AMD EPYC).", "r²SCAN+rVV10 relaxation of a slab in our DFT code, 3 runs (40 to 112 atoms): 39 to 289 s each on 16 vCPUs (Intel Xeon).", "r²SCAN+rVV10 single point of a slab in our DFT code, 3 runs (40 to 112 atoms): 40 to 432 s each on 16 vCPUs (Intel Xeon)."]}